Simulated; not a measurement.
{"material": "P-62m TaN(10-11) on Cmce KO(111)", "family": "metals on semiconductors and insulators", "design": {"substrate": "KO", "film": "TaN", "fit": 1}, "method": "One abrupt interface between two stoichiometric slabs in vacuum, at 0 K, with the film strained to the substrate. Indices are on the axes of each space group's standard setting. Each crystal was relaxed beforehand in r²SCAN+rVV10 in VASP. The learned potential PET-MAD ranked its faces and endings, and with D3 chose the arrangement, and but for magnetic metals and some other magnets set the film's thinning and inner displacements and each slab's far face, which DFT holds as they are. r²SCAN+rVV10 in our DFT code (PAW, 480 eV, dipole correction) relaxed up to 6 Å on each side of the interface, and the same atoms of each slab alone, for up to three pairs of endings. The values are those of the pair with the highest work of separation less the cost of its two cuts, which is the potential's less what the bare slabs gain in DFT. Band edges are those of the unstrained bulk crystals in HSE06, plus any spin–orbit shift from r²SCAN in VASP, lined up by the atoms' potentials in each slab's middle, and followed to the interface along any field there.", "check_against_measurements": {"summary": "The barriers were compared with published measurements on 249 pairs, whatever face was measured and with a pair's two barriers related by its measured gap, and were 0.45 eV off for electrons and 0.53 for holes (root mean square), with the largest misses on wide gaps. Their differences between two substrates under one metal beat predicting none, though for electrons only narrowly without the gaps of over 5 eV, but those between two metals on one substrate didn't: they were 0.44 eV off against 0.38, though 70% of those measured at 0.2 eV or more had the right sign. The works were compared with those of 62 pairs, mostly from liquid drops on ceramics or glass and then raised by 28% (the median by which the solid metals' calculated surface energies exceed their liquids' measured surface tensions), and were 0.76 J/m² too high on average, most of all on nitrides, SiC and diamond, and their differences were worse than predicting none (1.04 against 0.54 J/m²). The dipole is unchecked. Where two metals' barriers were calculated to differ by 0.65 eV or more, the measured difference was typically a third of that, so a ranking of metals is the calculation's, and may not hold in real contacts. The 25 electron barriers that were calculated at 0.6 eV or less, with 1.5 eV or more for holes, were 0.5 eV too low on average. About a fifth of the library was added after this comparison: most of its magnets, ordered alloys and semimetals, every crystal of over 24 atoms, and those with Pr, Nd or a noble gas. Eleven electron barriers with those metals, seven of them Cr's, were then 0.77 eV off, or 0.43 without Cr on BN, which was 2.2 eV too low. Three more were stopped unfinished.", "properties": {"electron barrier": {"bar": "missed, with an error in a change of substrate of 0.63 eV, against a bar of 0.40 and 1.31 for predicting no change", "least_change_taken_as_resolved": "0.65 eV"}, "hole barrier": {"bar": "missed, with an error in a change of substrate of 0.80 eV, against a bar of 0.40 and 1.71 for predicting no change", "least_change_taken_as_resolved": "0.8 eV"}}, "failed": {"a barrier's change between two metals on one substrate": "an error of 0.44 eV, against a bar of 0.40 and 0.38 for predicting no change", "work of separation": "an error in a change of 1.04 J/m², against a bar of 0.45 and 0.54 for predicting no change"}}, "known_limit": "Against measurements of liquid metals on crystals with a gap, this method's works of separation did worse than predicting no change. They are those of ideal, clean faces, and can be many times the measured ones, above all on diamond, SiC and nitrides.", "warnings": ["Nothing tests how far the two crystals would react in time, or whether this interface could be grown. Other faces, endings or oxygen contents can give very different values."], "caution": "Some of these results are doubtful; see the notes after them.", "substrate": {"formula": "KO", "space_group": "Cmce", "lattice_lengths_A": [6.664, 6.911, 6.423], "face": "(111)", "cells_in_the_ending": 1, "outer_planes_before_relaxing": "K, KO at 0.7 Å, O₂ at 1.3 Å, KO at 1.9 Å", "on_the_relaxed_bare_face": "each element's outermost atom lies at a depth of 0.0 Å for K and 0.6 Å for O", "hse06_gap_eV": 4.24, "r2scan_rvv10_gap_without_spin_orbit_coupling_eV": 2.93, "spin_orbit_coupling_included": false, "bare_ionisation_energy_eV": 3.02, "bare_electron_affinity_eV": -1.21}, "film": {"formula": "TaN", "space_group": "P-62m", "lattice_lengths_A": [5.193, 5.193, 2.905], "face": "(10-11)", "cells_in_the_ending": 1, "outer_planes_before_relaxing": "N, Ta at 0.6 Å, TaN at 1.0 Å, Ta at 1.4 Å", "on_the_relaxed_bare_face": "each element's outermost atom lies at a depth of 0.0 Å for N and 0.5 Å for Ta", "note": "The lattice lengths are the unstrained crystal's, and the bare levels the strained film's.", "bare_work_function_eV": 4.02}, "fit": "4 cells of TaN(10-11) on 3 of KO(111), with [1-10-1] along [01-1], in 115.5 Å² and 240 atoms; the film is strained by +4.0% and −0.2% in the plane and −0.8% along its normal", "values": {"electron_barrier_eV": 2.82, "hole_barrier_eV": 1.41, "work_of_separation_J_per_m2": 0.65, "shortest_distance_across_A": 1.92, "interface_dipole_eV": 2.41}, "standard_errors": {}, "definitions": {"electron_barrier_eV": "The substrate's conduction edge less the Fermi level.", "hole_barrier_eV": "The Fermi level less the substrate's valence edge.", "work_of_separation_J_per_m2": "The energy to part the interface into two relaxed slabs, with the film still strained.", "shortest_distance_across_A": "The shortest distance between an atom of the substrate and one of the film.", "interface_dipole_eV": "How far joining raises the film's levels against the substrate's, from where a common vacuum level puts them."}, "search": ["the learned potential PET-MAD, with D3's dispersion, relaxed 32 placings, and has a work of separation of 0.74 J/m² for this one", "KO ends, before relaxing and in one cell of its face, in K, KO at 0.7 Å, O₂ at 1.3 Å, KO at 1.9 Å", "TaN ends, before relaxing and in one cell of its face, in N, Ta at 0.6 Å, TaN at 1.0 Å, Ta at 1.4 Å"], "other_endings": [], "bonding": "shortest distance across 1.92 Å (Ta–O, the film's atom first); contacts within 1.17 times their covalent radii and 0.7 Å of both atoms' shortest: Ta–O 0.9 per nm² at 1.92 Å, N–K 4.3 per nm² at 2.68–3.16 Å, Ta–K 6.1 per nm² at 3.54–4.12 Å", "structure": {"cell_A": [[-4.975, 8.017, 0.0], [-9.425, -8.017, 0.0], [0.0, 0.0, 44.8]], "symbols": "K K O O O O K K K K O O O O K K K K O O O O K K K K O O O O K K K K O O O O K K K K O O O O K K K K O O O O K K K K O O O O K K K K O O O O K K K K O O O O K K K K O O O O K K K K O O O O K K K K O O O O K K K K O O O O K K K K O O O O K K N Ta Ta N Ta N N Ta Ta N Ta N N Ta Ta N Ta N N Ta Ta N Ta N N Ta Ta N Ta N N Ta Ta N Ta N N Ta Ta N Ta N N Ta Ta N Ta N N Ta Ta N Ta N N Ta Ta N Ta N N Ta Ta N Ta N N Ta Ta N Ta N N Ta Ta N Ta N N Ta Ta N Ta N N Ta Ta N Ta N N Ta Ta N Ta N N Ta Ta N Ta N N Ta Ta N Ta N N Ta Ta N Ta N N Ta Ta N Ta N", "substrate_atoms": 120, "positions_from_the_learned_potential_A": [[-5.79, 3.9, 6.66], [-2.44, -0.61, 7.17], [-8.18, 4.81, 7.22], [-5.77, 1.53, 7.81], [-4.89, 0.32, 7.95], [-7.33, 5.03, 8.44], [-8.18, 2.44, 8.47], [-4.9, 5.98, 9.17], [-5.69, 1.01, 10.39], [-7.26, 4.49, 11.08], [-8.08, 1.94, 11.09], [-5.77, 6.65, 11.61], [-4.71, -2.59, 11.76], [-7.2, 2.13, 12.29], [-3.2, -0.43, 12.3], [-9.59, 3.06, 13.0], [-5.69, 6.15, 14.22], [-7.1, 1.62, 14.92], [-3.1, -0.94, 14.92], [-5.59, 3.78, 15.45], [-9.51, 2.56, 15.6], [-2.22, -0.74, 16.14], [-8.0, 4.71, 16.14], [-9.41, 0.18, 16.84], [-5.51, 3.28, 18.06], [-2.12, -1.25, 18.76], [-7.9, 4.2, 18.77], [-5.42, 0.91, 19.3], [-4.54, -0.31, 19.41], [-7.01, 4.41, 19.95], [-7.84, 1.84, 19.99], [-4.42, -2.69, 20.69], [-5.42, 0.3, 21.87], [-6.94, 3.92, 22.56], [-7.91, 1.28, 22.59], [-5.41, 6.01, 23.0], [-4.31, -3.14, 23.26], [-6.89, 1.48, 23.66], [-2.92, -0.98, 24.15], [-8.89, 2.69, 24.67], [-10.42, -4.12, 6.66], [-12.04, -0.61, 7.17], [-3.38, 4.81, 7.22], [-0.97, 1.53, 7.81], [-9.52, -7.7, 7.95], [-11.95, -2.98, 8.44], [-3.38, 2.44, 8.47], [-9.53, -2.03, 9.17], [-0.89, 1.01, 10.39], [-11.88, -3.53, 11.08], [-3.28, 1.94, 11.09], [-10.39, -1.37, 11.61], [-4.88, 5.43, 11.76], [-2.4, 2.13, 12.29], [-12.8, -0.43, 12.3], [-4.79, 3.06, 13.0], [-10.31, -1.87, 14.22], [-2.3, 1.62, 14.92], [-12.7, -0.94, 14.92], [-10.22, -4.24, 15.45], [-4.71, 2.56, 15.6], [-11.82, -0.74, 16.14], [-3.2, 4.71, 16.14], [-4.61, 0.18, 16.84], [-10.14, -4.74, 18.06], [-11.72, -1.25, 18.76], [-3.1, 4.2, 18.77], [-0.62, 0.91, 19.3], [-14.11, -0.28, 19.47], [-11.63, -3.61, 19.95], [-3.05, 1.85, 20.0], [-4.59, 5.31, 20.66], [-0.65, 0.3, 21.97], [-11.6, -4.01, 22.59], [-3.0, 1.28, 22.58], [-10.0, -1.99, 23.01], [-4.61, 4.76, 23.22], [-2.1, 1.6, 23.72], [-12.91, -1.4, 24.64], [-4.56, 2.27, 24.42], [-5.61, -4.12, 6.66], [-7.24, -0.61, 7.17], [-8.01, -3.2, 7.22], [-10.57, 1.53, 7.81], [-9.69, 0.32, 7.95], [-7.15, -2.98, 8.44], [-8.01, -5.58, 8.47], [-4.73, -2.03, 9.17], [-10.49, 1.01, 10.39], [-7.08, -3.53, 11.08], [-7.9, -6.08, 11.09], [-5.59, -1.37, 11.61], [-9.51, -2.59, 11.76], [-7.02, -5.89, 12.29], [-8.0, -0.43, 12.3], [-9.41, -4.96, 13.0], [-5.51, -1.87, 14.22], [-11.9, 1.62, 14.92], [-7.9, -0.94, 14.92], [-5.42, -4.24, 15.45], [-9.33, -5.46, 15.6], [-7.02, -0.74, 16.14], [-7.83, -3.3, 16.14], [-9.24, -7.83, 16.84], [-10.31, 3.28, 18.06], [-6.92, -1.25, 18.76], [-7.73, -3.81, 18.77], [-10.22, 0.91, 19.3], [-9.35, -0.31, 19.45], [-6.85, -3.66, 19.98], [-7.69, -6.14, 19.88], [-9.22, -2.67, 20.63], [-10.22, 0.3, 22.0], [-6.7, -4.03, 22.85], [-12.22, 1.4, 23.89], [-5.21, -1.95, 23.09], [-9.11, -3.18, 23.12], [-12.37, 1.17, 25.3], [-7.78, -1.05, 24.01], [-9.46, -5.26, 24.65], [-7.05, 3.61, 38.14], [-7.27, 5.48, 37.54], [-3.74, 0.64, 37.27], [-5.68, 1.15, 37.34], [-5.27, -2.75, 36.89], [-3.53, -1.23, 36.39], [-6.41, 4.95, 35.79], [-1.6, -0.95, 35.28], [-8.0, 3.96, 34.89], [-4.91, -3.27, 34.87], [-4.54, -1.13, 34.49], [-2.84, 0.2, 33.93], [-5.61, 0.41, 33.39], [-5.65, -3.47, 32.86], [-7.3, 5.45, 32.46], [-4.21, -1.79, 32.45], [-3.89, 0.35, 32.06], [-7.0, 3.69, 31.51], [-4.93, 1.91, 30.98], [-4.96, -2.0, 30.43], [-1.65, -1.04, 30.04], [-3.57, -0.31, 30.04], [-8.06, 3.84, 29.63], [-6.34, 5.16, 29.13], [-4.17, -2.63, 28.53], [-4.22, -0.42, 28.02], [-5.91, 2.31, 27.69], [-7.68, 3.23, 27.56], [-7.3, 5.39, 27.38], [-5.63, 0.55, 26.79], [-11.76, -0.4, 38.14], [-11.98, 1.47, 37.54], [-8.45, -3.37, 37.27], [-10.4, -2.86, 37.34], [-9.98, -6.76, 36.89], [-8.24, -5.24, 36.39], [-11.12, 0.94, 35.79], [-6.31, -4.96, 35.28], [-12.71, -0.05, 34.89], [-9.62, -7.28, 34.87], [-9.25, -5.14, 34.49], [-7.55, -3.81, 33.93], [-10.33, -3.6, 33.39], [-0.93, 0.53, 32.86], [-12.01, 1.45, 32.46], [-8.92, -5.8, 32.45], [-8.6, -3.66, 32.06], [-11.72, -0.32, 31.5], [-9.65, -2.1, 30.98], [-9.67, -6.02, 30.41], [-6.37, -5.07, 30.04], [-8.27, -4.33, 30.04], [-12.75, -0.16, 29.59], [-11.06, 1.16, 29.1], [-8.9, -6.66, 28.44], [-8.94, -4.43, 28.04], [-10.58, -1.74, 27.67], [-12.36, -0.86, 27.59], [-12.03, 1.4, 27.16], [-10.36, -3.52, 26.76], [-2.21, 1.61, 38.14], [-2.42, 3.48, 37.54], [-13.29, -1.37, 37.27], [-5.81, 7.17, 37.34], [-5.4, 3.26, 36.89], [-3.66, 4.78, 36.39], [-10.99, -5.07, 35.79], [-11.15, -2.95, 35.28], [-3.16, 1.95, 34.89], [-5.04, 2.74, 34.87], [-4.67, 4.89, 34.49], [-12.39, -1.81, 33.93], [-5.74, 6.43, 33.39], [-5.78, 2.54, 32.86], [-2.46, 3.45, 32.46], [-4.34, 4.22, 32.45], [-4.01, 6.37, 32.05], [-2.15, 1.68, 31.51], [-5.06, 7.92, 30.97], [-5.09, 4.01, 30.44], [-11.21, -3.06, 30.04], [-3.69, 5.71, 30.03], [-3.22, 1.82, 29.64], [-10.92, -4.87, 29.13], [-4.32, 3.36, 28.54], [-4.36, 5.56, 28.03], [-1.08, 0.27, 27.67], [-2.84, 1.22, 27.56], [-2.48, 3.39, 27.38], [-5.76, 6.53, 26.76], [-6.92, -2.4, 38.14], [-7.14, -0.53, 37.54], [-8.58, 2.64, 37.27], [-10.53, 3.16, 37.34], [-10.11, -0.75, 36.89], [-8.37, 0.78, 36.39], [-6.28, -1.06, 35.79], [-6.44, 1.05, 35.28], [-7.87, -2.06, 34.89], [-9.75, -1.27, 34.87], [-9.39, 0.88, 34.49], [-7.68, 2.2, 33.93], [-10.46, 2.42, 33.39], [-10.49, -1.47, 32.86], [-7.17, -0.56, 32.46], [-9.05, 0.21, 32.45], [-8.73, 2.36, 32.06], [-6.87, -2.33, 31.51], [-9.78, 3.91, 30.98], [-9.82, 0.01, 30.42], [-6.51, 0.96, 30.05], [-8.42, 1.7, 30.04], [-7.94, -2.18, 29.63], [-6.21, -0.85, 29.14], [-9.03, -0.63, 28.52], [-9.1, 1.59, 28.04], [-5.78, -3.67, 27.69], [-7.57, -2.77, 27.57], [-7.17, -0.59, 27.4], [-10.43, 2.62, 26.81]], "relaxed_positions_A": [[-5.79, 3.9, 6.66], [-2.44, -0.61, 7.17], [-8.18, 4.81, 7.22], [-5.77, 1.53, 7.81], [-4.89, 0.32, 7.95], [-7.33, 5.03, 8.44], [-8.18, 2.44, 8.47], [-4.9, 5.98, 9.17], [-5.69, 1.01, 10.39], [-7.26, 4.49, 11.08], [-8.08, 1.94, 11.09], [-5.77, 6.65, 11.61], [-4.71, -2.59, 11.76], [-7.2, 2.13, 12.29], [-3.2, -0.43, 12.3], [-9.59, 3.06, 13.0], [-5.69, 6.15, 14.22], [-7.1, 1.62, 14.92], [-3.1, -0.94, 14.92], [-5.59, 3.78, 15.45], [-9.51, 2.56, 15.6], [-2.22, -0.74, 16.14], [-8.0, 4.71, 16.14], [-9.41, 0.18, 16.84], [-5.51, 3.28, 18.06], [-2.12, -1.25, 18.76], [-7.9, 4.2, 18.77], [-5.42, 0.91, 19.3], [-4.53, -0.31, 19.42], [-7.01, 4.41, 19.95], [-7.84, 1.84, 19.97], [-4.41, -2.69, 20.69], [-5.4, 0.32, 21.87], [-6.97, 3.94, 22.58], [-7.89, 1.26, 22.53], [-5.41, 6.03, 23.01], [-4.34, -3.14, 23.31], [-6.9, 1.5, 23.63], [-2.95, -0.95, 24.12], [-9.08, 2.5, 24.53], [-10.42, -4.12, 6.66], [-12.04, -0.61, 7.17], [-3.38, 4.81, 7.22], [-0.97, 1.53, 7.81], [-9.52, -7.7, 7.95], [-11.95, -2.98, 8.44], [-3.38, 2.44, 8.47], [-9.53, -2.03, 9.17], [-0.89, 1.01, 10.39], [-11.88, -3.53, 11.08], [-3.28, 1.94, 11.09], [-10.39, -1.37, 11.61], [-4.88, 5.43, 11.76], [-2.4, 2.13, 12.29], [-12.8, -0.43, 12.3], [-4.79, 3.06, 13.0], [-10.31, -1.87, 14.22], [-2.3, 1.62, 14.92], [-12.7, -0.94, 14.92], [-10.22, -4.24, 15.45], [-4.71, 2.56, 15.6], [-11.82, -0.74, 16.14], [-3.2, 4.71, 16.14], [-4.61, 0.18, 16.84], [-10.14, -4.74, 18.06], [-11.72, -1.25, 18.76], [-3.1, 4.2, 18.77], [-0.62, 0.91, 19.3], [-14.11, -0.28, 19.48], [-11.63, -3.6, 19.95], [-3.05, 1.86, 20.01], [-4.61, 5.32, 20.64], [-0.66, 0.32, 21.96], [-11.6, -4.01, 22.59], [-2.99, 1.32, 22.63], [-9.99, -1.99, 23.02], [-4.61, 4.78, 23.18], [-2.07, 1.65, 23.76], [-12.88, -1.39, 24.6], [-4.61, 2.34, 24.39], [-5.61, -4.12, 6.66], [-7.24, -0.61, 7.17], [-8.01, -3.2, 7.22], [-10.57, 1.53, 7.81], [-9.69, 0.32, 7.95], [-7.15, -2.98, 8.44], [-8.01, -5.58, 8.47], [-4.73, -2.03, 9.17], [-10.49, 1.01, 10.39], [-7.08, -3.53, 11.08], [-7.9, -6.08, 11.09], [-5.59, -1.37, 11.61], [-9.51, -2.59, 11.76], [-7.02, -5.89, 12.29], [-8.0, -0.43, 12.3], [-9.41, -4.96, 13.0], [-5.51, -1.87, 14.22], [-11.9, 1.62, 14.92], [-7.9, -0.94, 14.92], [-5.42, -4.24, 15.45], [-9.33, -5.46, 15.6], [-7.02, -0.74, 16.14], [-7.83, -3.3, 16.14], [-9.24, -7.83, 16.84], [-10.31, 3.28, 18.06], [-6.92, -1.25, 18.76], [-7.73, -3.81, 18.77], [-10.22, 0.91, 19.3], [-9.36, -0.31, 19.45], [-6.85, -3.65, 19.98], [-7.67, -6.14, 19.86], [-9.23, -2.67, 20.61], [-10.23, 0.27, 21.97], [-6.71, -4.03, 22.8], [-12.1, 1.39, 23.92], [-5.2, -1.96, 23.08], [-9.08, -3.17, 23.1], [-12.38, 1.17, 25.31], [-7.72, -1.04, 23.92], [-9.4, -5.22, 24.61], [-7.05, 3.62, 38.15], [-7.26, 5.49, 37.55], [-3.73, 0.65, 37.28], [-5.68, 1.17, 37.35], [-5.26, -2.74, 36.9], [-3.52, -1.21, 36.4], [-6.4, 4.97, 35.8], [-1.59, -0.94, 35.29], [-8.0, 3.97, 34.9], [-4.9, -3.26, 34.88], [-4.54, -1.11, 34.5], [-2.83, 0.21, 33.94], [-5.61, 0.43, 33.4], [-5.64, -3.46, 32.87], [-7.3, 5.47, 32.47], [-4.2, -1.78, 32.46], [-3.88, 0.36, 32.06], [-6.99, 3.69, 31.53], [-4.93, 1.92, 31.0], [-4.95, -1.99, 30.45], [-1.66, -1.05, 30.07], [-3.57, -0.3, 30.05], [-8.04, 3.85, 29.65], [-6.32, 5.17, 29.14], [-4.15, -2.64, 28.57], [-4.22, -0.46, 28.01], [-5.88, 2.32, 27.71], [-7.68, 3.22, 27.63], [-7.28, 5.4, 27.38], [-5.6, 0.56, 26.82], [-11.76, -0.38, 38.15], [-11.97, 1.49, 37.55], [-8.45, -3.36, 37.28], [-10.39, -2.84, 37.35], [-9.98, -6.75, 36.9], [-8.24, -5.22, 36.4], [-11.12, 0.96, 35.8], [-6.3, -4.94, 35.29], [-12.71, -0.04, 34.9], [-9.62, -7.27, 34.88], [-9.25, -5.12, 34.5], [-7.55, -3.8, 33.94], [-10.32, -3.58, 33.4], [-0.93, 0.55, 32.87], [-12.01, 1.46, 32.47], [-8.92, -5.79, 32.46], [-8.59, -3.65, 32.06], [-11.71, -0.31, 31.52], [-9.64, -2.09, 31.0], [-9.65, -6.0, 30.43], [-6.37, -5.07, 30.07], [-8.27, -4.31, 30.06], [-12.74, -0.16, 29.61], [-11.04, 1.16, 29.11], [-8.87, -6.65, 28.49], [-8.94, -4.45, 28.03], [-10.56, -1.72, 27.69], [-12.35, -0.85, 27.63], [-12.01, 1.4, 27.17], [-10.31, -3.5, 26.8], [-2.2, 1.62, 38.15], [-2.42, 3.49, 37.55], [-13.29, -1.35, 37.28], [-5.81, 7.18, 37.35], [-5.39, 3.28, 36.9], [-3.66, 4.8, 36.4], [-10.98, -5.05, 35.8], [-11.15, -2.94, 35.29], [-3.15, 1.97, 34.9], [-5.04, 2.75, 34.88], [-4.67, 4.9, 34.5], [-12.39, -1.79, 33.94], [-5.74, 6.44, 33.4], [-5.77, 2.55, 32.87], [-2.45, 3.46, 32.47], [-4.33, 4.23, 32.46], [-4.01, 6.38, 32.05], [-2.14, 1.69, 31.52], [-5.05, 7.94, 30.99], [-5.08, 4.03, 30.45], [-11.21, -3.07, 30.08], [-3.68, 5.72, 30.04], [-3.2, 1.84, 29.65], [-10.9, -4.86, 29.14], [-4.29, 3.36, 28.58], [-4.34, 5.54, 28.0], [-1.06, 0.3, 27.69], [-2.86, 1.22, 27.63], [-2.45, 3.39, 27.37], [-5.73, 6.55, 26.8], [-6.91, -2.39, 38.15], [-7.13, -0.52, 37.55], [-8.58, 2.66, 37.28], [-10.52, 3.17, 37.35], [-10.11, -0.73, 36.9], [-8.37, 0.79, 36.4], [-6.27, -1.05, 35.8], [-6.44, 1.07, 35.29], [-7.86, -2.04, 34.9], [-9.75, -1.26, 34.88], [-9.38, 0.89, 34.5], [-7.68, 2.21, 33.94], [-10.45, 2.43, 33.4], [-10.49, -1.46, 32.87], [-7.16, -0.55, 32.47], [-9.05, 0.23, 32.46], [-8.72, 2.37, 32.07], [-6.86, -2.32, 31.53], [-9.77, 3.92, 31.0], [-9.81, 0.02, 30.44], [-6.51, 0.94, 30.08], [-8.42, 1.71, 30.06], [-7.92, -2.17, 29.65], [-6.19, -0.84, 29.15], [-9.0, -0.64, 28.58], [-9.07, 1.56, 28.03], [-5.76, -3.67, 27.71], [-7.56, -2.78, 27.62], [-7.16, -0.57, 27.38], [-10.42, 2.6, 26.84]], "largest_force_eV_per_A": 0.033}, "notes_on_the_results": {"warnings": ["The joined cell has rearranged, moving an atom of O in KO by 1.7 Å, and another search could end elsewhere."]}, "run_times": ["structure search with the learned potential PET-MAD and D3 (240 atoms): 443 s on 16 vCPUs (AMD EPYC).", "r²SCAN+rVV10 potentials and edges of a bulk crystal in our DFT code (8 atoms): 4 s on 16 vCPUs (AMD EPYC).", "HSE06 band edges of a bulk crystal in our DFT code (8 atoms): 7 s on 16 vCPUs (AMD EPYC).", "r²SCAN+rVV10 relaxation of a slab in our DFT code, 3 runs (120 to 240 atoms): 101 to 2,554 s each on 16 vCPUs (AMD EPYC, Intel Xeon).", "r²SCAN+rVV10 single point of a slab in our DFT code (240 atoms): 586 s on 60 vCPUs (Intel Xeon).", "r²SCAN+rVV10 single point of a slab in our DFT code, 2 runs (120 atoms): 79 to 204 s each on 16 vCPUs (Intel Xeon)."]}